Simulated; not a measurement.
{"formula": "Ba2Zn5Sn", "space_group": "Cmcm", "property": "magnetic ground state among collinear orders", "method": {"name": "r²SCAN", "program": "dft", "known_error": "On metals with no moment on V to Ni or in an f shell in our tests, it told rightly whether a magnet has a net moment or is an antiferromagnet in 4 of 7, gave moments to 7 of 18 that have no magnetic order, and made weak magnets' moments several times too large. Its competing phases and elements may have used any of our builds. Put on one zero, their energies agreed within 0.13 meV per atom in nine of ten, but about one magnetic run in fifty ended in another state."}, "notes": ["The values with spin–orbit coupling rest on a further run, with no atom moved and the spins started along c. All the others leave it out.", "The polarisation is averaged over about 0.1 eV.", "This is the lowest state found from two collinear starts."], "caution": "Some of these results are doubtful; see the notes after them.", "values": {"magnetic_order": "ferromagnetic", "kind_of_order_is_decided_in_this_method": false, "net_moment_μB_per_formula_unit": 0.4, "magnetisation_T": 0.023, "spin_polarisation_at_fermi_level_percent": 6, "with_spin_orbit": {"net_spin_moment_μB_per_formula_unit": 0.5}, "without_it_on_the_same_k_points": {"net_spin_moment_μB_per_formula_unit": 0.52}}, "structure": {"cell": {"a": 4.888, "b": 17.349, "c": 9.409}, "sites": [["Ba", "4a", 0, 0, 0], ["Ba", "4c", 0, 0.2107, 0.25], ["Zn", "4c", 0, 0.4039, 0.25], ["Zn", "8f", 0, 0.1848, 0.6102], ["Zn", "8f", 0, 0.3461, 0.5059], ["Sn", "4c", 0, 0.5636, 0.25]], "relaxed_in": "r²SCAN", "starting_structure": "a guess, made by putting other elements into a structure that a learned potential had relaxed, and scaling its cell"}, "ground_state": {"method": "r²SCAN", "program": "dft", "energy_above_hull_meV_per_atom": 114}, "notes_on_the_results": {"notes": ["The magnetic order is undecided, since no order with opposed spins was tried. The values are for parallel spins. The moment lies between the atoms. DFT often gives a metal weak moments that the real one lacks, so this one's may not be real."]}}